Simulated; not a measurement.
{"material": "amorphous Si₄₃Ta₃₉Mg₁₈ oxide", "family": "silicate, aluminate and oxynitride glasses", "design": {"Al": 0, "Mg": 18, "Sr": 0, "La": 0, "Y": 0, "Sc": 0, "Ta": 39, "Ti": 0, "nitrogen": 0}, "nominal_atomic_percent": {"Si": 14.26, "Ta": 12.94, "Mg": 5.97, "O": 66.83}, "method": "One small cell of this glass, which a learned potential quenched from the melt. r²SCAN in the DFT code relaxed the atoms without spin, in a cell whose volume the potential had set, and HSE06 was run on the result. A gap lies between a cell's highest filled and lowest empty levels at Γ, so tail and defect states count. The formation energy is from the elements' crystals and O₂ and N₂ molecules, with no correction. The quench is many orders of magnitude faster than any real melt's, and the glass has no hydrogen or pores, so a deposited film may be denser or lighter. This composition may crystallise or unmix when it is really melted.", "check_against_measurements": "None of these values has been checked against measurements.", "atoms_in_the_cell": {"Mg": 5, "O": 52, "Si": 11, "Ta": 10}, "shows_crystalline_order": false, "formation_energy_ev_per_atom": -2.919, "r2scan_gap_ev": 3.906, "hse06_gap_ev": 5.074, "relaxation": {"converged": true, "steps": 14, "energy_change_ev": -0.491, "largest_force_left_ev_per_angstrom": 0.026}, "structure_from_the_learned_potential": {"cubic_cell_side_angstrom": 10.412, "positions_angstrom": {"Mg": [[1.448, 2.142, 3.902], [10.283, 5.225, 7.642], [4.806, 1.686, 4.483], [8.631, 7.187, 4.908], [5.427, 3.555, 9.802]], "O": [[5.278, 1.468, 2.446], [3.359, 4.107, 9.872], [7.427, 7.756, 3.426], [3.198, 10.006, 7.748], [10.371, 7.565, 3.716], [6.229, 2.366, 8.465], [2.585, 5.616, 4.972], [1.223, 7.79, 1.444], [7.431, 2.744, 3.342], [10.293, 6.29, 5.924], [8.877, 8.819, 6.03], [1.804, 8.216, 6.428], [3.079, 5.636, 2.523], [10.071, 1.113, 0.285], [4.726, 1.022, 10.148], [5.876, 9.806, 8.399], [7.152, 5.796, 0.809], [6.806, 7.368, 8.469], [8.649, 4.112, 7.33], [9.985, 1.882, 2.807], [1.818, 5.444, 7.917], [3.179, 6.871, 10.303], [9.824, 9.689, 2.172], [0.069, 3.43, 4.769], [8.112, 1.139, 6.143], [8.913, 3.507, 10.282], [3.545, 9.328, 1.242], [6.479, 6.124, 6.196], [5.041, 7.332, 2.0], [2.538, 8.298, 3.72], [4.453, 10.153, 4.225], [0.836, 3.032, 9.242], [5.129, 5.055, 4.151], [5.035, 1.35, 6.371], [2.022, 0.106, 5.3], [9.048, 1.685, 8.371], [6.404, 3.248, 0.947], [7.951, 5.132, 4.351], [2.405, 0.613, 2.902], [0.546, 10.315, 7.409], [4.281, 7.022, 7.536], [9.775, 5.956, 9.407], [3.146, 2.132, 8.343], [2.456, 1.929, 0.592], [8.412, 9.428, 8.738], [6.812, 8.774, 0.318], [3.225, 3.201, 3.951], [5.354, 5.124, 8.541], [9.757, 4.69, 2.148], [7.794, 0.925, 1.595], [6.455, 3.478, 5.77], [9.092, 7.272, 1.383]], "Si": [[6.74, 2.124, 1.976], [2.414, 2.778, 9.608], [3.521, 4.797, 3.868], [9.822, 2.321, 9.647], [1.946, 9.803, 6.789], [6.939, 8.856, 9.112], [10.238, 8.122, 2.163], [5.8, 6.439, 7.644], [2.926, 9.896, 4.024], [9.415, 0.783, 1.732], [6.471, 4.932, 5.059]], "Ta": [[3.349, 5.803, 8.773], [9.135, 3.654, 3.588], [7.563, 2.682, 7.168], [9.085, 10.211, 7.154], [3.115, 7.428, 1.723], [4.646, 0.86, 8.068], [6.882, 7.478, 1.725], [8.969, 5.34, 0.473], [3.799, 0.754, 1.333], [1.336, 7.02, 5.083]]}}, "structure_relaxed_by_dft": {"cubic_cell_side_angstrom": 10.412, "positions_angstrom": {"Mg": [[1.408, 2.26, 3.658], [10.183, 5.341, 7.63], [4.814, 1.789, 4.478], [8.616, 7.193, 4.865], [5.297, 3.445, 9.618]], "O": [[5.321, 1.766, 2.459], [3.252, 4.248, 9.976], [7.399, 7.78, 3.412], [3.128, 10.002, 7.896], [10.343, 7.592, 3.742], [6.234, 2.228, 8.353], [2.599, 5.636, 5.017], [1.185, 7.817, 1.505], [7.479, 2.973, 3.113], [10.268, 6.284, 5.885], [8.889, 8.791, 6.038], [1.789, 8.167, 6.468], [3.042, 5.672, 2.558], [10.088, 1.03, 0.297], [4.758, 0.716, 10.363], [5.94, 9.727, 8.34], [7.17, 5.771, 0.802], [6.79, 7.277, 8.501], [8.585, 4.161, 7.409], [9.938, 1.981, 2.734], [1.745, 5.489, 7.936], [3.087, 6.964, 10.264], [9.75, 9.706, 2.235], [0.101, 3.435, 4.71], [8.184, 1.095, 6.159], [9.174, 3.534, 10.364], [3.471, 9.281, 1.357], [6.42, 6.034, 6.229], [5.024, 7.292, 1.991], [2.529, 8.304, 3.778], [4.308, 10.381, 3.655], [0.996, 2.798, 9.262], [5.131, 5.007, 4.171], [4.842, 1.127, 6.334], [2.25, 0.043, 5.377], [9.076, 1.708, 8.401], [6.473, 3.181, 0.62], [7.963, 5.157, 4.407], [2.062, 0.554, 2.878], [0.566, 10.333, 7.337], [4.252, 7.032, 7.577], [9.702, 6.05, 9.403], [3.532, 2.225, 8.655], [2.64, 2.037, 0.818], [8.445, 9.352, 8.741], [6.84, 8.746, 0.32], [3.202, 3.226, 3.941], [5.234, 5.056, 8.495], [9.904, 4.844, 2.186], [7.771, 0.962, 1.581], [6.485, 3.362, 5.714], [9.07, 7.268, 1.401]], "Si": [[6.767, 2.244, 1.83], [2.526, 2.785, 9.795], [3.512, 4.821, 3.881], [9.916, 2.26, 9.678], [1.983, 9.75, 6.816], [6.975, 8.778, 9.122], [10.191, 8.147, 2.191], [5.743, 6.381, 7.661], [2.788, 9.935, 3.917], [9.38, 0.794, 1.739], [6.479, 4.864, 5.076]], "Ta": [[3.271, 5.841, 8.792], [9.188, 3.755, 3.515], [7.634, 2.635, 7.183], [9.111, 10.155, 7.168], [3.075, 7.458, 1.689], [4.684, 0.734, 8.084], [6.85, 7.443, 1.723], [8.999, 5.38, 0.487], [3.887, 0.721, 1.55], [1.329, 7.026, 5.063]]}}, "run_times": ["a learned potential's quench at 7 K/ps in LAMMPS, 4 melts to a run, 4 runs (401 atoms): 4,552 to 4,653 s each on 4 vCPUs (AMD EPYC).", "a learned potential's quench of 6 small cells in LAMMPS (78 atoms): 171 s on 4 vCPUs (AMD EPYC).", "r²SCAN relaxation, 6 runs (78 to 79 atoms): 63 to 105 s each on 16 vCPUs (AMD EPYC, Intel Xeon).", "r²SCAN single point, 6 runs (78 to 79 atoms): 7 to 27 s each on 16 vCPUs (AMD EPYC, Intel Xeon).", "HSE06 single point, 6 runs (78 to 79 atoms): 16 to 31 s each on 16 vCPUs (AMD EPYC, Intel Xeon)."]}